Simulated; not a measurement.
{"formula": "La4ScS7", "space_group": "Cm", "property": "orbital make-up of the electronic states", "method": {"name": "r²SCAN+rVV10, with Löwdin's projections of the states", "program": "our DFT code", "known_error": "In our tests on 61 crystals, our DFT code and VASP agreed within 0.05 eV on a centre and 1 point on a share nine times in ten, but another choice of orbitals often changes a share by 10 to 60% of itself, and typically moves a centre by 0.1 eV, or by 0.3 for an early metal's d and 0.7 for a metal's p."}, "notes": ["Our DFT code projects the states on free atoms' orbitals, made orthogonal by Löwdin's method, and our own script averages over energy, so counts and shares are approximate.", "A shell's centre is the mean energy of the middle 80% of its filled states, over all its element's atoms, and its marks are the means around their 10% and 90% points. Its count includes its share of the bonds, so a formally empty shell has one too.", "Energies are from the Fermi level, and states are counted down to −12 eV, or −17 for La 5d, Sc 3d and S 3p. A shell may have gaps between its marks, so its centre is a mean and needn't be a level. Weight in a distant band can pull a mark far out, and the centre too.", "Densities of states are of both spins, and are converged to about 5%, except beside narrow peaks and in dips. Those at the Fermi level are averaged over about 0.1 eV, so beside a steep edge they take in its tail.", "The rest of the states lies in shells that aren't named, such as most elements' outer s, or in no orbital, as between the atoms. Most metals' empty p shells aren't projected on, so their neighbours' counts and shares take in part of that weight.", "The d shells of La and Sc are wide enough to take in part of the neighbours' states, so their weight in the filled states and at the Fermi level can be too high.", "The f shell of La is empty in the free atom, so its count is mixed in from other states, and its weight in the filled states and at the Fermi level depends much on the projection."], "values": {"filled_shells": {"La 5d": {"electrons_per_atom": 1.8, "centre_eV": null, "lower_mark_eV": null, "upper_mark_eV": -2.0}, "La 4f": {"electrons_per_atom": 0.2, "centre_eV": -3.28, "lower_mark_eV": -4.5, "upper_mark_eV": -1.7}, "Sc 3d": {"electrons_per_atom": 1.6, "centre_eV": null, "lower_mark_eV": null, "upper_mark_eV": -0.7}, "S 3p": {"electrons_per_atom": 4.6, "centre_eV": -3.93, "lower_mark_eV": -5.2, "upper_mark_eV": -2.8}}, "states_at_the_fermi_level_per_eV_per_atom": 0.14, "mean_states_per_eV_per_atom_in_ranges_from_the_fermi_level": {"−1.5 to 0 eV": 0.056, "−0.3 to 0 eV": 0.14, "0 to 0.3 eV": 0.15, "0 to 1.5 eV": 0.87}, "shares_at_the_fermi_level_percent": {"La 5d": 58, "Sc 3d": 21, "La 4f": 10, "S 3p": 7, "the rest": 5}, "states_at_the_fermi_level_per_eV_per_atom_of_its_element": {"La 5d": 0.25, "La 4f": 0.042, "Sc 3d": 0.36, "S 3p": 0.016}}, "structure": {"cell": {"a": 13.31, "b": 3.972, "c": 11.717, "beta": 105.71}, "sites": [["La", "2a", 0, 0, 0], ["La", "2a", 0.1065, 0, 0.444], ["La", "2a", 0.3068, 0, 0.2123], ["La", "2a", 0.6988, 0, 0.8106], ["Sc", "2a", 0.8823, 0, 0.5815], ["S", "2a", 0.0343, 0, 0.7712], ["S", "2a", 0.2776, 0, 0.6562], ["S", "2a", 0.338, 0, 0.9584], ["S", "2a", 0.4745, 0, 0.5032], ["S", "2a", 0.6616, 0, 0.0609], ["S", "2a", 0.7405, 0, 0.3755], ["S", "2a", 0.9621, 0, 0.2234]], "relaxed_in": "r²SCAN+rVV10", "starting_structure": "a guess, made by putting other elements into a known structure and scaling its cell"}, "ground_state": {"method": "r²SCAN+rVV10", "program": "our DFT code", "energy_above_hull_meV_per_atom": 46, "magnetic_order": "none"}, "notes_on_the_results": {"notes": ["Part of La 5d lies far down, among the s bands, which pull its lower mark down to −12.4 eV, and can pull its centre too, which comes out at −4.87 eV, so neither is given as a value.", "Part of Sc 3d lies far down, among the s bands, which pull its lower mark down to −9.4 eV, and can pull its centre too, which comes out at −3.97 eV, so neither is given as a value.", "Within 1.5 eV of the Fermi level the density of states, per eV and atom and averaged over about 0.1 eV, is highest (3.37) at the upper end of that range. Unaveraged, it is under 0.002, as in a gap or a very light band, from about −2.13 to −0.93 eV.", "The remaining notes are on the crystal's structure and ground state.", "The ground state's Fermi level lies about 0.9 eV above a gap of about 1.2 eV, with 1 electron between them for every 12 atoms."]}, "run_times": {"this_property": ["Our DFT code, r²SCAN+rVV10 single point with density of states (12 atoms, 324 k-points, 1,734-point k-mesh for the density of states): 3.2 min on 16 vCPUs (Intel Xeon)."]}}